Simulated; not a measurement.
{"property": "segregation of a dopant, solute or vacancy to a planar fault", "host": "BN", "host_structure": "zinc-blende", "fault": "coherent twin boundary on (1 1 1)", "guest": "Sn on a site of N, at a charge of −1", "series": ["Guests on sites of N at the coherent twin boundary on (1 1 1) in zinc-blende BN"], "definition": "A segregation energy is that of the cell with the guest at a site, less that with it at the reference, 7.6 Å from the fault's middle. A negative one means that the fault binds the guest. The twin is a rotated one, which keeps the crystal's polarity. The cell has a uniform background of opposite charge, and no free carriers. The record is for this charge alone, which needn't be the stable one. The fault is polar: in r²SCAN an electron's potential energy steps by +0.04 eV across it, as the height rises towards the cation face. So a negative guest lies 0.040 eV higher anywhere above the fault, until free carriers screen the step. Its energies are shifted to count from the crystal on the other side, with the repeated cell's own field taken out. Every method takes r²SCAN's step, so they agree more than they otherwise would.", "method": "r²SCAN, with plane waves and PAW, in a fixed periodic cell of 384 sites, in which the faults lie 17 Å apart and the guest 8.8 Å from its images. The learned potential PET-MAD, which knows no charge, relaxed 24 starts, with the guest or its neighbours pushed off each site. r²SCAN relaxed every atom, from each ideal site and from a form off it, shaken and without symmetry. The plane waves faded out smoothly about a cutoff of 510 eV, with Gaussian smearing of 0.01 eV, and energies are taken to zero width. The k-mesh was 3×3×1, shifted off Γ. The DFT code's search for lower electronic states ran on each final structure, and included magnetic ones. HSE06 and PBEsol repeated the main sites as single points on r²SCAN's structures, at 480 and 480 eV. The structures were scaled by 0.999 for PBEsol, which brings the pure host to that functional's own volume. There is no spin–orbit coupling, and no vibration or temperature. Neighbours are listed out to 1.91 Å, or to 1.22 times the nearest one's distance if that is more.", "known_errors": "No segregation energy has been checked against a measurement. Wider or longer cells moved ten guests' energies by 0.003 eV (3%) on average, and at most by 0.019. A search with about three times the starts, and harder shakes, changed one of 32 cases drawn at random by over 0.01 eV: an interstitial H, by 0.08. None of those guests had a lone pair.", "segregation_energy_on_the_site_nearest_the_fault's_middle_eV": {"r2SCAN": -0.304, "HSE06": -0.287, "PBEsol": -0.308}, "agreement": "The methods agree on the sign. They span 0.021, or 7% of their mean size.", "sites": [{"height_ang": 0.79, "segregation_energy_eV": {"r2SCAN": -0.304, "HSE06": -0.287, "PBEsol": -0.308}, "r2SCAN": {"without_the_guest": {"stacking": "hexagonal", "neighbours_ang": "3 B at 1.564, 1 B at 1.576", "bader_charge_e": -2.26}, "neighbours_ang": "3 B at 1.926, 1 B at 1.937", "move_off_the_site_ang": 0.02, "bader_charge_e": 0.55, "gap_on_a_mesh_that_misses_the_band_edges_eV": 1.34}}, {"height_ang": -1.31, "segregation_energy_eV": {"r2SCAN": -0.152, "HSE06": -0.137, "PBEsol": -0.144}, "r2SCAN": {"without_the_guest": {"stacking": "cubic", "neighbours_ang": "4 B at 1.564", "bader_charge_e": -2.27}, "neighbours_ang": "4 B at 1.928", "move_off_the_site_ang": 0.02, "bader_charge_e": 0.57, "gap_on_a_mesh_that_misses_the_band_edges_eV": 1.36}}, {"height_ang": 2.87, "segregation_energy_eV": {"r2SCAN": 0.137}, "r2SCAN": {"without_the_guest": {"stacking": "cubic", "neighbours_ang": "4 B at 1.563", "bader_charge_e": -2.26}, "neighbours_ang": "4 B at 1.922", "move_off_the_site_ang": 0.01, "bader_charge_e": 0.55, "gap_on_a_mesh_that_misses_the_band_edges_eV": 1.24}}, {"height_ang": -3.4, "segregation_energy_eV": {"r2SCAN": 0.021}, "r2SCAN": {"without_the_guest": {"stacking": "cubic", "neighbours_ang": "4 B at 1.563", "bader_charge_e": -2.26}, "neighbours_ang": "3 B at 1.923, 1 B at 1.929", "move_off_the_site_ang": 0.01, "bader_charge_e": 0.56, "gap_on_a_mesh_that_misses_the_band_edges_eV": 1.27}}, {"height_ang": 7.04, "segregation_energy_eV": {"r2SCAN": 0.044}, "r2SCAN": {"without_the_guest": {"stacking": "cubic", "neighbours_ang": "4 B at 1.563", "bader_charge_e": -2.26}, "neighbours_ang": "3 B at 1.923, 1 B at 1.929", "move_off_the_site_ang": 0.01, "bader_charge_e": 0.56, "gap_on_a_mesh_that_misses_the_band_edges_eV": 1.17}}, {"height_ang": -7.56, "role": "the reference", "stands_at_eV": 0.0, "r2SCAN": {"without_the_guest": {"stacking": "cubic", "neighbours_ang": "4 B at 1.563", "bader_charge_e": -2.26}, "neighbours_ang": "3 B at 1.923, 1 B at 1.930", "move_off_the_site_ang": 0.01, "bader_charge_e": 0.56, "gap_on_a_mesh_that_misses_the_band_edges_eV": 1.18}}], "clean_fault_r2SCAN": {"energy_mJ_per_m2": 93.8, "expansion_along_the_normal_ang": 0.019, "volume_for_each_site_ang3": 5.89}, "perfect_crystal_r2SCAN": {"space_group": "F-43m (216)", "unstrained_cell_to_which_the_indices_refer": {"a_ang": 3.61, "b_ang": 3.61, "c_ang": 3.61, "alpha": 90.0, "beta": 90.0, "gamma": 90.0}, "bulk_modulus_at_fixed_shape_and_sites_GPa": 391, "unstrained_gap_eV": 5.0}, "structures_r2SCAN": {"about": "The atoms are those nearest the guest, in Å from it, with z along the fault's normal.", "cell_ang": [[7.657, -4.421, 0.0], [0.0, 8.842, 0.0], [0.0, 0.0, 33.382]], "at_a_height_of_0.79_ang": ["Sn 0.000 0.000 0.000", "B -1.564 0.903 0.668", "B 0.000 -1.806 0.668", "B 1.564 0.903 0.668", "B 0.000 0.000 -1.937", "N 1.347 2.295 0.015", "N 2.662 0.019 0.015", "N -1.314 -2.315 0.015", "N 1.314 -2.315 0.015", "N -2.662 0.019 0.015", "N -1.348 2.295 0.015", "N -1.327 0.766 -2.213", "N 0.000 -1.532 -2.213", "N 1.327 0.766 -2.213", "N -1.339 0.773 2.209", "N 0.000 -1.546 2.209", "N 1.339 0.773 2.209"], "at_the_reference": ["Sn 0.000 0.000 0.000", "B -1.566 -0.904 0.655", "B 1.566 -0.904 0.655", "B 0.000 1.808 0.655", "B 0.000 0.000 -1.930", "N 1.323 2.309 0.008", "N 2.661 -0.008 0.008", "N -1.338 -2.300 0.008", "N 1.338 -2.300 0.008", "N -2.661 -0.008 0.008", "N -1.323 2.308 0.008", "N 1.329 0.767 -2.202", "N 0.000 -1.534 -2.202", "N -1.329 0.767 -2.202", "N -1.340 -0.774 2.200", "N 1.340 -0.774 2.200", "N 0.000 1.548 2.200"]}, "run_times": ["r²SCAN relaxation of the perfect crystal, in the DFT code (2 atoms): 6 s on 8 vCPUs (AMD EPYC).", "r²SCAN relaxation of a fault, with single points of it and of the perfect crystal, in the DFT code, 2 runs (32 to 68 atoms): 139 to 460 s each on 16 vCPUs (Intel Xeon).", "a search of a guest's sites and forms on the learned potential PET-MAD (384 atoms): 370 s on 32 vCPUs (Intel Xeon).", "r²SCAN runs of the wide cell without a guest, in the DFT code, 2 runs (384 atoms): 21 to 224 s each on 16 vCPUs (AMD EPYC).", "r²SCAN relaxation and single point of a guest at one site, in the DFT code, 12 runs (384 atoms): 533 to 3,228 s each on 16 vCPUs (AMD EPYC, Intel Xeon, Intel Xeon 6975P-C).", "HSE06 single points on r²SCAN's structures, in the DFT code (384 atoms): 105 s on one H100.", "PBEsol search for the perfect crystal's volume, in the DFT code (2 atoms): 4 s on 8 vCPUs (AMD EPYC).", "PBEsol single points on r²SCAN's structures, in the DFT code, 3 runs (384 atoms): 303 to 1,243 s each on 16 vCPUs (AMD EPYC, AMD EPYC 9755, Intel Xeon)."]}